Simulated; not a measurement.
{"reaction": "Cu(acac) + Si2H6 → Cu(SiH3)2(acac)", "what": "Oxidative addition in the gas: the metal inserts into the Si–SiH3 bond of Si2H6.", "abbreviations": {"acac": "acetylacetonate, C5H7O2"}, "about": "One reaction of two uncharged molecules in the gas. The first is a precursor for atomic layer or chemical vapour deposition, a fragment of one or the product of its earlier exchanges, and the other a co-reactant, etchant, by-product or radical that it may meet. Such reactions run where doses overlap, and are only analogues of those on a surface. The reaction was listed by rule, so the same pair may react faster in another way, and its molecules may never have been made. Each is taken as a monomer, though some, such as BH3 and many of Al's, dimerise. Formulas show which atoms are joined, and no multiple bonds.", "method": {"program": "PySCF 2.15.1, in Gaussian basis sets with density fitting. Elements beyond Kr have scalar-relativistic core potentials, and lighter ones no relativity.", "search": "The learned potential OrbMol-v2 searched each molecule's shapes, conformers and spins. It sought the path from random guesses with the bonds half made, and by drawing the free molecules together, and followed each saddle down on both sides. Isomers of one complex are taken to interconvert freely.", "structures": "The lowest few forms of each molecule and the lowest path's saddles were relaxed in ωB97X-D3(BJ), in def2-TZVP with def2-SVP on C and H. So were that path's intermediates, and the reactants' complex and the deepest one where the potential binds them by over 34 kJ/mol, in one whole spin. That functional also gave the harmonic vibrations (by finite differences), the dipoles, the Mayer bond orders and the Hirshfeld charges, whose free atoms are spherical, spin-restricted Hartree–Fock ones.", "energies": "Single points on those structures in def2-TZVPD, with no counterpoise correction. ωB97M-V is the main method, and each molecule has the spin that is lowest in it. Open shells are unrestricted, and so is a singlet saddle, pair's complex or molecule with a partly filled d shell, where ωB97X-D3(BJ) finds that lower. Those states were tested for stability only in that functional, from which the others start. The d⁰ molecules of Cr, Ru and Os were tested too, unless a doubt says otherwise, but are taken as open shells only where all four functionals prefer that by 8 kJ/mol or more, since exact exchange favours it. Other singlet molecules are restricted and untested. r²SCAN has no exact exchange, and usually puts barriers too low. Spin–orbit coupling is left out, but for the levels of free O, OH and halogen atoms, which are from separate first-order PBE0 runs in our DFT code.", "thermal_terms": "Ideal gases at 1 bar, of rigid rotors with unscaled harmonic vibrations, each in one conformer. The entropy of modes under about 100 cm⁻¹ is damped by Grimme's formula. All the methods share these terms.", "rates": "Transition-state theory from the free reactants over each saddle, with Eckart's tunnelling. That is in series with their meeting, as hard spheres 5 Å across, and with the products' parting, by detailed balance with such a meeting (or for a single product, with its falling apart at kT/h). They're forward rates, in the limit of high pressure, with any complex in a steady state. An error of 10 kJ/mol changes one eightfold at 300 °C. The shared entropies' error can be tenfold too, and isn't in the spread."}, "known_errors": ["Against measurements on small molecules, ωB97M-V missed three of our five marks. Its reaction enthalpies are off by 7 kJ/mol on average (8%) in 27 cases with no transition metal, which passed, and by 20 (24%) in 14 with one, which missed. Its 16 rates of abstraction are off threefold on average, which passed. Its 12 other rates are off twentyfold, and their changes between like cases by 106%, which missed. The worst are its only two of transition metals: Ti(NMe2)4 with NH3 is ten million times too slow, for no known reason, and Fe(CO)4 with H2, which changes spin, 20,000 times too fast. Its 20 activation energies are off by 7 kJ/mol (42%), which missed. In that order CCSD(T), which lacks that Ti case, is off by 6%, 16%, elevenfold, eightfold and 21%. Four more cases have no calculated rate. Nearly all the rates are of silanes and germanes, and none is of Mo, W, Ru, Rh or Ir, nor of an exchange between centres, a silylation, an addition to an oxo or a transfer of O.", "In 47 random cases with a rate, most of them small, a separate search from other random starts gave one over ten times higher in 1 (2%), by 300,000 times, and over ten times lower in 2.", "DFT refines only the potential's lowest saddle for a stage, unless that fails. "], "molecules": {"Cu(acac)": {"spin": "singlet", "charges_e": ["Cu +0.41"], "dipole_D": 0.51, "symmetry_number": 2}, "Si2H6": {"spin": "singlet", "reacting_bonds": ["Si–Si 2.33 Å, order 0.95"], "charges_e": ["Si +0.20"], "dipole_D": 0.0, "symmetry_number": 6}, "Cu(SiH3)2(acac)": {"spin": "singlet", "reacting_bonds": ["Cu–Si 2.28 Å, order 0.65", "Cu–Si 2.28 Å, order 0.64"], "charges_e": ["Cu +0.40"], "dipole_D": 1.31, "symmetry_number": 2}}, "the_parted_bond_in_the_product": "Si–Si 2.61 Å, order 0.47", "reaction_enthalpy_at_298_K_kJ_mol": {"ωB97M-V": -82.0, "PW6B95-D3(BJ)": -83.1, "PBE0-D3(BJ)": -89.8, "r²SCAN-D4": -127.8, "range": "45.8 kJ/mol, 48% of their mean size", "signs": "agree"}, "of_which_zero_point_kJ_mol": 6.4, "reaction_entropy_at_298_K_J_mol_K": -155.6, "ωB97M-V_reaction_free_energy_at_1_bar_kJ_mol": {"100 °C": -23.1, "200 °C": -6.5, "300 °C": 10.0, "400 °C": 26.5}, "paths": [{"whole_spin": "singlet", "tries": 120, "path": "The lowest found. A lower one may exist.", "stages": [{"saddle_between": "the reactants' complex and the product, by descents on the potential, whose saddle is like this one", "imaginary_mode_cm-1": "167i", "enthalpy_over_the_free_reactants_at_298_K_kJ_mol": {"ωB97M-V": -74.5, "PW6B95-D3(BJ)": -81.3, "PBE0-D3(BJ)": -86.7, "r²SCAN-D4": -116.7, "range": "42.2 kJ/mol, 47% of their mean size", "signs": "agree"}, "of_which_zero_point_kJ_mol": 1.5, "entropy_at_298_K_J_mol_K": -154.3, "parting": ["Si–Si 2.43 Å, order 0.70"], "forming": ["Cu–Si 2.33 Å, order 0.48", "Cu–Si 2.34 Å, order 0.47"], "charge_on_the_first_reactants_atoms_e": -0.02, "structure_Å": "Cu 0.00 0.00 0.00; C 3.88 -1.31 -0.97; H 4.37 -2.28 -0.83; H 4.45 -0.53 -0.45; H 3.88 -1.06 -2.04; C 2.45 -1.29 -0.46; O 1.85 -0.19 -0.61; C 1.93 -2.47 0.11; H 2.60 -3.33 0.15; C 0.63 -2.66 0.64; C 0.28 -4.02 1.22; H 1.11 -4.74 1.15; H -0.01 -3.89 2.27; H -0.59 -4.42 0.68; O -0.30 -1.80 0.69; Si -1.27 1.60 1.12; H -2.59 1.12 1.59; H -0.17 1.03 1.95; H -1.21 3.08 1.24; Si -1.19 1.54 -1.30; H -2.63 1.84 -1.50; H -0.88 0.27 -2.03; H -0.37 2.66 -1.81"}], "lowest_complexes_found": [{"what": "the reactants' complex", "enthalpy_over_the_free_reactants_at_298_K_kJ_mol": {"ωB97M-V": -83.4, "PW6B95-D3(BJ)": -87.8, "PBE0-D3(BJ)": -94.0, "r²SCAN-D4": -120.3, "range": "36.9 kJ/mol, 38% of their mean size", "signs": "agree"}, "entropy_at_298_K_J_mol_K": -144.9, "parting": ["Si–Si 2.34 Å, order 0.89"], "forming": ["Cu–Si 2.34 Å, order 0.53", "Cu–Si 2.90 Å, order 0.10"], "other_bonds_between_the_two": ["Cu–H 1.61 Å, order 0.39"], "charge_on_the_first_reactants_atoms_e": 0.02}]}], "rates": {"°C": [100, 200, 300, 400], "log10_rate_constant_cm3_per_molecule_and_s": {"ωB97M-V": [-9.5, -9.4, -9.4, -9.4], "PW6B95-D3(BJ)": [-9.5, -9.4, -9.4, -9.4], "PBE0-D3(BJ)": [-9.5, -9.4, -9.4, -9.4], "r²SCAN-D4": [-9.5, -9.4, -9.4, -9.4], "range": [0.0, 0.0, 0.0, 0.0]}, "ωB97M-V_log10_chance_per_collision": [0.0, 0.0, 0.0, -0.1], "ωB97M-V_limited_at_300_°C_by": "the reactants' meeting, so this is only a ceiling, and the need to line up can make the real rate far lower", "ωB97M-V_tunnelling_factor_at_the_highest_saddle": [1.0, 1.0, 1.0, 1.0]}, "doubts": ["A single product has to lose its energy in collisions, so at a reactor's low pressure the rate can be far lower, or the product may fall apart in another way.", "Some of these results are doubtful; see the notes after them."], "notes_on_the_results": {"doubts": ["Its highest saddle lies below the free reactants in electronic energy, where transition-state theory overstates the rate. No barrier was sought on the way into the complex before it.", "In the product the parted bond is only 0.28 Å longer than it was, so some of it remains, as a bridge or as in a σ complex."]}, "run_times": ["search over shapes, conformers and spins, with the learned potential OrbMol-v2, 3 runs (8 to 23 atoms): 16 to 85 s each on 4 vCPUs (AMD EPYC, Intel Xeon).", "ωB97X-D3(BJ) relaxations and vibrations, and single points in four functionals, in PySCF (15 atoms): 733 s on 8 vCPUs (AMD EPYC).", "ωB97X-D3(BJ) relaxations and vibrations, and single points in four functionals, in PySCF (8 atoms): 60 s on 4 vCPUs (AMD EPYC).", "ωB97X-D3(BJ) relaxations and vibrations, and single points in four functionals, in PySCF (23 atoms): 3,889 s on 16 vCPUs (Intel Xeon).", "search for a reaction's path, with the learned potential OrbMol-v2 (23 atoms): 1,091 s on 16 vCPUs (AMD EPYC).", "ωB97X-D3(BJ) saddle search and vibrations, and single points in four functionals, in PySCF (23 atoms): 1,476 s on 16 vCPUs (AMD EPYC).", "ωB97X-D3(BJ) relaxation of a complex, its vibrations, and single points in four functionals, in PySCF (23 atoms): 2,118 s on 16 vCPUs (AMD EPYC)."]}